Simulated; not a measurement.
{"material": "Fm-3m ErAs(100) on Pnma MgB₄(101)", "family": "metals on semiconductors and insulators", "design": {"substrate": "MgB4", "film": "ErAs", "fit": 1}, "method": "One abrupt interface between two stoichiometric slabs in vacuum, at 0 K, with the film strained to the substrate. Indices are on the axes of each space group's standard setting. Each crystal was relaxed beforehand in r²SCAN+rVV10 in VASP. The learned potential PET-MAD ranked its faces and endings, and with D3 chose the arrangement, and but for magnetic metals and some other magnets set the film's thinning and inner displacements and each slab's far face, which DFT holds as they are. r²SCAN+rVV10 in our DFT code (PAW, 480 eV, dipole correction) relaxed up to 6 Å on each side of the interface, and the same atoms of each slab alone, for up to three pairs of endings. The values are those of the pair with the highest work of separation less the cost of its two cuts, which is the potential's less what the bare slabs gain in DFT. Band edges are those of the unstrained bulk crystals in HSE06, plus any spin–orbit shift from r²SCAN in VASP, lined up by the atoms' potentials in each slab's middle, and followed to the interface along any field there.", "check_against_measurements": {"summary": "The barriers were compared with published measurements on 249 pairs, whatever face was measured and with a pair's two barriers related by its measured gap, and were 0.45 eV off for electrons and 0.53 for holes (root mean square), with the largest misses on wide gaps. Their differences between two substrates under one metal beat predicting none, though for electrons only narrowly without the gaps of over 5 eV, but those between two metals on one substrate didn't: they were 0.44 eV off against 0.38, though 70% of those measured at 0.2 eV or more had the right sign. The works were compared with those of 62 pairs, mostly from liquid drops on ceramics or glass and then raised by 28% (the median by which the solid metals' calculated surface energies exceed their liquids' measured surface tensions), and were 0.76 J/m² too high on average, most of all on nitrides, SiC and diamond, and their differences were worse than predicting none (1.04 against 0.54 J/m²). The dipole is unchecked. Where two metals' barriers were calculated to differ by 0.65 eV or more, the measured difference was typically a third of that, so a ranking of metals is the calculation's, and may not hold in real contacts. The 25 electron barriers that were calculated at 0.6 eV or less, with 1.5 eV or more for holes, were 0.5 eV too low on average. About a fifth of the library was added after this comparison: most of its magnets, ordered alloys and semimetals, every crystal of over 24 atoms, and those with Pr, Nd or a noble gas. Eleven electron barriers with those metals, seven of them Cr's, were then 0.77 eV off, or 0.43 without Cr on BN, which was 2.2 eV too low. Three more were stopped unfinished.", "properties": {"electron barrier": {"bar": "missed, with an error in a change of substrate of 0.63 eV, against a bar of 0.40 and 1.31 for predicting no change", "least_change_taken_as_resolved": "0.65 eV"}, "hole barrier": {"bar": "missed, with an error in a change of substrate of 0.80 eV, against a bar of 0.40 and 1.71 for predicting no change", "least_change_taken_as_resolved": "0.8 eV"}}, "failed": {"a barrier's change between two metals on one substrate": "an error of 0.44 eV, against a bar of 0.40 and 0.38 for predicting no change", "work of separation": "an error in a change of 1.04 J/m², against a bar of 0.45 and 0.54 for predicting no change"}}, "known_limit": "Against measurements of liquid metals on crystals with a gap, this method's works of separation did worse than predicting no change. They are those of ideal, clean faces, and can be many times the measured ones, above all on diamond, SiC and nitrides. Where our DFT code holds a lanthanide's 4f shell in the core, it uses pslibrary's PAW files with an added f projector. That projector was set by agreement with VASP, so a repeat in VASP isn't wholly independent.", "warnings": ["The 4f electrons of Er are held in the core, as for a trivalent atom, by pslibrary's PAW files with an added f projector that was set by agreement with VASP.", "Nothing tests how far the two crystals would react in time, or whether this interface could be grown. Other faces, endings or oxygen contents can give very different values."], "caution": "Some of these results are doubtful; see the notes after them.", "substrate": {"formula": "MgB4", "space_group": "Pnma", "lattice_lengths_A": [5.467, 4.377, 7.393], "face": "(101)", "cells_in_the_ending": 1, "outer_planes_before_relaxing": "MgB, Mg at 0.5 Å, B₃ at 1.0 Å, B₄ at 1.5 Å", "on_the_relaxed_bare_face": "each element's outermost atom lies at a depth of 0.0 Å for Mg and 0.2 Å for B", "hse06_gap_eV": 0.67, "r2scan_rvv10_gap_without_spin_orbit_coupling_eV": 0.44, "spin_orbit_coupling_included": false, "bare_ionisation_energy_eV": 2.85, "bare_electron_affinity_eV": 2.18}, "film": {"formula": "ErAs", "space_group": "Fm-3m", "lattice_lengths_A": [5.739, 5.739, 5.739], "face": "(100)", "cells_in_the_ending": 1, "outer_planes_before_relaxing": "ErAs, ErAs at 2.9 Å", "on_the_relaxed_bare_face": "each element's outermost atom lies at a depth of 0.0 Å for As and 0.2 Å for Er", "note": "The lattice lengths are the unstrained crystal's, and the bare levels the strained film's.", "bare_work_function_eV": 4.09}, "fit": "5 cells of ErAs(100) on 2 of MgB₄(101), with [031] along [010], in 80.5 Å² and 250 atoms; the film is strained by +1.3% and −3.5% in the plane and +0.5% along its normal", "values": {"electron_barrier_eV": 0.84, "hole_barrier_eV": -0.17, "work_of_separation_J_per_m2": 1.57, "shortest_distance_across_A": 2.1, "interface_dipole_eV": 1.06}, "standard_errors": {"electron_barrier_eV": 0.2, "hole_barrier_eV": 0.2, "interface_dipole_eV": 0.2}, "definitions": {"electron_barrier_eV": "The substrate's conduction edge less the Fermi level.", "hole_barrier_eV": "The Fermi level less the substrate's valence edge.", "work_of_separation_J_per_m2": "The energy to part the interface into two relaxed slabs, with the film still strained.", "shortest_distance_across_A": "The shortest distance between an atom of the substrate and one of the film.", "interface_dipole_eV": "How far joining raises the film's levels against the substrate's, from where a common vacuum level puts them.", "standard_errors": "Rough allowances for tied endings, a field in a slab, charge in r²SCAN's bands or a semimetal's gap on the k-mesh. They aren't statistical, and leave out the method's own error."}, "search": ["the learned potential PET-MAD, with D3's dispersion, relaxed 32 placings, and has a work of separation of 1.56 J/m² for this one", "MgB₄ ends, before relaxing and in one cell of its face, in MgB, Mg at 0.5 Å, B₃ at 1.0 Å, B₄ at 1.5 Å", "ErAs ends, before relaxing and in one cell of its face, in ErAs, ErAs at 2.9 Å", "the potential has no spin, and was given Y in place of Er"], "other_endings": [], "bonding": "shortest distance across 2.10 Å (As–B, the film's atom first); contacts within 1.17 times their covalent radii and 0.7 Å of both atoms' shortest: As–B 2.5 per nm² at 2.10–2.32 Å, Er–B 7.5 per nm² at 2.55–3.19 Å, As–Mg 5.0 per nm² at 2.57–2.75 Å, Er–Mg 3.7 per nm² at 3.10–3.25 Å", "structure": {"cell_A": [[8.754, 0.0, 0.0], [0.0, 9.195, 0.0], [0.0, 0.0, 50.4]], "symbols": "B Mg Mg B B B B B B B B B B B B B B Mg Mg B B Mg Mg B B B B B B B B B B B B B B Mg Mg B B Mg Mg B B B B B B B B B B B B B B Mg Mg B B Mg Mg B B B B B B B B B B B B B B Mg Mg B B Mg Mg B B B B B B B B B B B B B B Mg Mg B B Mg Mg B B B B B B B B B B B B B B Mg Mg B B Mg Mg B B B B B B B B B B B B B B Mg Mg B B Mg Mg B B B B B B B B B B B B B B Mg Mg B B Mg Mg B B B B B B B B B B B B B B Mg Mg B B Mg Mg B B B B B B B B B B B B B B Mg Mg B Er As Er As Er As Er As Er As Er As Er As Er As Er As Er As Er As Er As Er As Er As Er As Er As Er As Er As Er As Er As Er As Er As Er As Er As Er As", "substrate_atoms": 200, "positions_from_the_learned_potential_A": [[1.1, 1.34, 7.77], [3.28, 8.07, 7.8], [1.05, 3.66, 7.69], [3.28, 4.79, 8.46], [4.1, 0.98, 8.51], [2.47, 0.98, 8.51], [1.09, 7.32, 8.71], [1.09, 9.06, 8.94], [4.12, 6.3, 9.0], [2.43, 6.3, 9.0], [0.25, 4.69, 9.67], [1.93, 4.69, 9.66], [3.28, 1.93, 9.84], [3.28, 3.66, 9.89], [0.26, 0.79, 10.26], [1.94, 0.79, 10.26], [1.09, 6.2, 10.23], [3.28, 7.73, 10.83], [1.1, 2.89, 11.1], [3.28, 0.85, 11.29], [1.09, 6.79, 11.87], [3.29, 4.77, 11.98], [1.09, 9.09, 12.39], [3.28, 1.47, 12.9], [4.12, 6.84, 12.92], [2.44, 6.84, 12.92], [1.09, 4.0, 13.22], [1.09, 5.73, 13.36], [4.12, 2.99, 13.47], [2.44, 2.99, 13.47], [0.25, 1.38, 14.09], [1.93, 1.38, 14.09], [3.28, 7.83, 14.2], [3.28, 0.37, 14.34], [0.25, 6.72, 14.64], [1.93, 6.72, 14.64], [1.09, 2.89, 14.66], [3.28, 4.47, 15.17], [1.09, 8.78, 15.56], [3.28, 6.78, 15.68], [1.09, 3.53, 16.28], [3.28, 1.53, 16.39], [1.09, 5.84, 16.78], [3.28, 7.42, 17.3], [4.12, 3.59, 17.31], [2.44, 3.59, 17.31], [1.09, 0.75, 17.62], [1.09, 2.48, 17.76], [4.12, 8.93, 17.86], [2.44, 8.93, 17.86], [0.25, 7.32, 18.49], [1.93, 7.32, 18.49], [3.28, 4.58, 18.6], [3.28, 6.31, 18.73], [0.25, 3.47, 19.04], [1.93, 3.47, 19.04], [1.09, 8.84, 19.06], [3.28, 1.22, 19.57], [1.09, 5.53, 19.96], [3.28, 3.53, 20.07], [1.09, 0.28, 20.67], [3.28, 7.47, 20.79], [1.09, 2.58, 21.18], [3.28, 4.17, 21.69], [4.12, 0.34, 21.71], [2.44, 0.34, 21.71], [1.09, 6.69, 22.01], [1.09, 8.43, 22.15], [4.12, 5.68, 22.26], [2.44, 5.68, 22.26], [0.25, 4.07, 22.88], [1.93, 4.07, 22.88], [3.28, 1.33, 22.99], [3.28, 3.06, 23.13], [0.25, 0.22, 23.43], [1.93, 0.22, 23.43], [1.09, 5.58, 23.45], [3.3, 7.18, 23.96], [1.11, 2.29, 24.38], [3.28, 0.3, 24.48], [1.08, 6.2, 25.08], [3.3, 4.2, 25.23], [1.14, 8.51, 25.56], [3.33, 0.94, 26.11], [4.12, 6.29, 26.1], [2.44, 6.27, 26.1], [1.12, 3.42, 26.48], [1.1, 5.14, 26.55], [4.17, 2.41, 26.71], [2.51, 2.46, 26.79], [0.29, 0.75, 27.29], [1.98, 0.8, 27.34], [3.27, 7.25, 27.37], [3.32, 8.99, 27.55], [0.26, 6.05, 27.89], [1.94, 6.04, 27.86], [1.09, 2.21, 27.71], [3.9, 3.89, 28.49], [1.27, 8.18, 28.6], [3.25, 6.1, 28.82], [5.47, 1.34, 7.77], [7.66, 8.07, 7.8], [5.43, 3.66, 7.69], [7.66, 4.79, 8.46], [8.48, 0.98, 8.51], [6.85, 0.98, 8.51], [5.47, 7.32, 8.71], [5.47, 9.06, 8.94], [8.5, 6.3, 9.0], [6.81, 6.3, 9.0], [4.62, 4.69, 9.67], [6.31, 4.69, 9.66], [7.66, 1.93, 9.84], [7.66, 3.66, 9.89], [4.63, 0.79, 10.26], [6.31, 0.79, 10.26], [5.47, 6.2, 10.23], [7.66, 7.73, 10.83], [5.47, 2.89, 11.1], [7.66, 0.85, 11.29], [5.47, 6.79, 11.87], [7.66, 4.77, 11.98], [5.47, 9.09, 12.39], [7.66, 1.47, 12.9], [8.5, 6.84, 12.92], [6.82, 6.84, 12.92], [5.47, 4.0, 13.22], [5.47, 5.73, 13.36], [8.5, 2.99, 13.47], [6.82, 2.99, 13.47], [4.63, 1.38, 14.09], [6.31, 1.38, 14.09], [7.66, 7.83, 14.2], [7.66, 0.37, 14.34], [4.63, 6.72, 14.64], [6.31, 6.72, 14.64], [5.47, 2.89, 14.66], [7.66, 4.47, 15.17], [5.47, 8.78, 15.56], [7.66, 6.78, 15.68], [5.47, 3.53, 16.28], [7.66, 1.53, 16.39], [5.47, 5.84, 16.78], [7.66, 7.42, 17.3], [8.5, 3.59, 17.31], [6.82, 3.59, 17.31], [5.47, 0.75, 17.62], [5.47, 2.48, 17.76], [8.5, 8.93, 17.86], [6.82, 8.93, 17.86], [4.63, 7.32, 18.49], [6.31, 7.32, 18.49], [7.66, 4.58, 18.6], [7.66, 6.31, 18.73], [4.63, 3.47, 19.04], [6.31, 3.47, 19.04], [5.47, 8.84, 19.06], [7.66, 1.22, 19.57], [5.47, 5.53, 19.96], [7.66, 3.53, 20.07], [5.47, 0.28, 20.67], [7.66, 7.47, 20.79], [5.47, 2.58, 21.18], [7.66, 4.17, 21.69], [8.5, 0.34, 21.71], [6.82, 0.34, 21.71], [5.47, 6.69, 22.01], [5.47, 8.43, 22.15], [8.5, 5.68, 22.26], [6.82, 5.68, 22.26], [4.63, 4.07, 22.88], [6.31, 4.07, 22.88], [7.66, 1.33, 22.99], [7.66, 3.06, 23.13], [4.63, 0.22, 23.43], [6.31, 0.22, 23.43], [5.47, 5.58, 23.45], [7.67, 7.16, 23.99], [5.47, 2.28, 24.37], [7.66, 0.26, 24.46], [5.47, 6.22, 25.08], [7.66, 4.21, 25.2], [5.47, 8.52, 25.56], [7.68, 0.85, 26.08], [8.5, 6.26, 26.15], [6.82, 6.28, 26.13], [5.51, 3.42, 26.43], [5.47, 5.16, 26.55], [8.53, 2.37, 26.62], [6.85, 2.38, 26.6], [4.68, 0.8, 27.29], [6.36, 0.79, 27.28], [7.67, 7.22, 27.46], [7.69, 8.96, 27.61], [4.63, 6.16, 27.9], [6.3, 6.12, 27.83], [5.59, 2.3, 27.86], [7.62, 3.58, 28.41], [5.48, 8.32, 28.64], [7.61, 5.9, 28.82], [6.09, 3.11, 42.55], [5.22, 0.35, 42.71], [5.22, 0.35, 39.74], [6.09, 3.11, 39.71], [6.09, 3.1, 36.81], [5.22, 0.35, 36.81], [5.2, 0.32, 33.93], [6.09, 3.1, 33.9], [6.05, 2.99, 31.07], [5.17, 0.24, 31.03], [7.84, 8.62, 42.55], [6.97, 5.87, 42.71], [6.97, 5.86, 39.74], [7.84, 8.62, 39.71], [7.84, 8.62, 36.81], [6.97, 5.86, 36.81], [7.02, 5.86, 33.87], [7.84, 8.65, 33.92], [7.83, 8.73, 31.12], [7.06, 5.92, 30.87], [2.59, 1.27, 42.55], [1.72, 7.7, 42.71], [1.72, 7.7, 39.74], [2.59, 1.27, 39.71], [2.59, 1.27, 36.81], [1.72, 7.7, 36.81], [1.71, 7.69, 33.95], [2.57, 1.26, 33.87], [2.57, 1.28, 30.99], [1.68, 7.82, 31.12], [4.34, 6.78, 42.55], [3.47, 4.03, 42.71], [3.47, 4.02, 39.74], [4.34, 6.78, 39.71], [4.34, 6.78, 36.81], [3.47, 4.02, 36.81], [3.45, 4.0, 33.94], [4.35, 6.75, 33.93], [4.3, 6.66, 31.12], [3.47, 3.92, 31.08], [0.84, 4.95, 42.55], [8.72, 2.19, 42.71], [8.72, 2.19, 39.74], [0.84, 4.94, 39.71], [0.84, 4.94, 36.81], [8.72, 2.18, 36.81], [8.72, 2.26, 33.87], [0.86, 4.96, 33.84], [1.03, 5.14, 30.4], [8.73, 2.33, 30.7]], "relaxed_positions_A": [[1.1, 1.34, 7.77], [3.28, 8.07, 7.8], [1.05, 3.66, 7.69], [3.28, 4.79, 8.46], [4.1, 0.98, 8.51], [2.47, 0.98, 8.51], [1.09, 7.32, 8.71], [1.09, 9.06, 8.94], [4.12, 6.3, 9.0], [2.43, 6.3, 9.0], [0.25, 4.69, 9.67], [1.93, 4.69, 9.66], [3.28, 1.93, 9.84], [3.28, 3.66, 9.89], [0.26, 0.79, 10.26], [1.94, 0.79, 10.26], [1.09, 6.2, 10.23], [3.28, 7.73, 10.83], [1.1, 2.89, 11.1], [3.28, 0.85, 11.29], [1.09, 6.79, 11.87], [3.29, 4.77, 11.98], [1.09, 9.09, 12.39], [3.28, 1.47, 12.9], [4.12, 6.84, 12.92], [2.44, 6.84, 12.92], [1.09, 4.0, 13.22], [1.09, 5.73, 13.36], [4.12, 2.99, 13.47], [2.44, 2.99, 13.47], [0.25, 1.38, 14.09], [1.93, 1.38, 14.09], [3.28, 7.83, 14.2], [3.28, 0.37, 14.34], [0.25, 6.72, 14.64], [1.93, 6.72, 14.64], [1.09, 2.89, 14.66], [3.28, 4.47, 15.17], [1.09, 8.78, 15.56], [3.28, 6.78, 15.68], [1.09, 3.53, 16.28], [3.28, 1.53, 16.39], [1.09, 5.84, 16.78], [3.28, 7.42, 17.3], [4.12, 3.59, 17.31], [2.44, 3.59, 17.31], [1.09, 0.75, 17.62], [1.09, 2.48, 17.76], [4.12, 8.93, 17.86], [2.44, 8.93, 17.86], [0.25, 7.32, 18.49], [1.93, 7.32, 18.49], [3.28, 4.58, 18.6], [3.28, 6.31, 18.73], [0.25, 3.47, 19.04], [1.93, 3.47, 19.04], [1.09, 8.84, 19.06], [3.28, 1.22, 19.57], [1.09, 5.53, 19.96], [3.28, 3.53, 20.07], [1.09, 0.28, 20.67], [3.28, 7.47, 20.79], [1.09, 2.58, 21.18], [3.28, 4.17, 21.69], [4.12, 0.34, 21.71], [2.44, 0.34, 21.71], [1.09, 6.69, 22.01], [1.09, 8.43, 22.15], [4.12, 5.68, 22.26], [2.44, 5.68, 22.26], [0.25, 4.07, 22.88], [1.93, 4.07, 22.88], [3.28, 1.33, 22.99], [3.28, 3.06, 23.13], [0.25, 0.22, 23.43], [1.93, 0.22, 23.43], [1.09, 5.58, 23.45], [3.29, 7.15, 23.98], [1.12, 2.27, 24.39], [3.28, 0.3, 24.49], [1.08, 6.2, 25.08], [3.29, 4.17, 25.28], [1.11, 8.52, 25.54], [3.3, 0.94, 26.14], [4.12, 6.28, 26.11], [2.44, 6.25, 26.1], [1.1, 3.4, 26.49], [1.08, 5.13, 26.54], [4.15, 2.41, 26.73], [2.47, 2.46, 26.85], [0.28, 0.73, 27.24], [1.96, 0.79, 27.32], [3.28, 7.23, 27.4], [3.32, 9.0, 27.58], [0.26, 6.06, 27.88], [1.94, 6.05, 27.83], [1.0, 2.21, 27.86], [3.99, 3.91, 28.49], [1.26, 8.19, 28.54], [3.24, 6.08, 28.83], [5.47, 1.34, 7.77], [7.66, 8.07, 7.8], [5.43, 3.66, 7.69], [7.66, 4.79, 8.46], [8.48, 0.98, 8.51], [6.85, 0.98, 8.51], [5.47, 7.32, 8.71], [5.47, 9.06, 8.94], [8.5, 6.3, 9.0], [6.81, 6.3, 9.0], [4.62, 4.69, 9.67], [6.31, 4.69, 9.66], [7.66, 1.93, 9.84], [7.66, 3.66, 9.89], [4.63, 0.79, 10.26], [6.31, 0.79, 10.26], [5.47, 6.2, 10.23], [7.66, 7.73, 10.83], [5.47, 2.89, 11.1], [7.66, 0.85, 11.29], [5.47, 6.79, 11.87], [7.66, 4.77, 11.98], [5.47, 9.09, 12.39], [7.66, 1.47, 12.9], [8.5, 6.84, 12.92], [6.82, 6.84, 12.92], [5.47, 4.0, 13.22], [5.47, 5.73, 13.36], [8.5, 2.99, 13.47], [6.82, 2.99, 13.47], [4.63, 1.38, 14.09], [6.31, 1.38, 14.09], [7.66, 7.83, 14.2], [7.66, 0.37, 14.34], [4.63, 6.72, 14.64], [6.31, 6.72, 14.64], [5.47, 2.89, 14.66], [7.66, 4.47, 15.17], [5.47, 8.78, 15.56], [7.66, 6.78, 15.68], [5.47, 3.53, 16.28], [7.66, 1.53, 16.39], [5.47, 5.84, 16.78], [7.66, 7.42, 17.3], [8.5, 3.59, 17.31], [6.82, 3.59, 17.31], [5.47, 0.75, 17.62], [5.47, 2.48, 17.76], [8.5, 8.93, 17.86], [6.82, 8.93, 17.86], [4.63, 7.32, 18.49], [6.31, 7.32, 18.49], [7.66, 4.58, 18.6], [7.66, 6.31, 18.73], [4.63, 3.47, 19.04], [6.31, 3.47, 19.04], [5.47, 8.84, 19.06], [7.66, 1.22, 19.57], [5.47, 5.53, 19.96], [7.66, 3.53, 20.07], [5.47, 0.28, 20.67], [7.66, 7.47, 20.79], [5.47, 2.58, 21.18], [7.66, 4.17, 21.69], [8.5, 0.34, 21.71], [6.82, 0.34, 21.71], [5.47, 6.69, 22.01], [5.47, 8.43, 22.15], [8.5, 5.68, 22.26], [6.82, 5.68, 22.26], [4.63, 4.07, 22.88], [6.31, 4.07, 22.88], [7.66, 1.33, 22.99], [7.66, 3.06, 23.13], [4.63, 0.22, 23.43], [6.31, 0.22, 23.43], [5.47, 5.58, 23.45], [7.66, 7.14, 23.99], [5.45, 2.28, 24.34], [7.66, 0.24, 24.46], [5.47, 6.23, 25.07], [7.66, 4.2, 25.17], [5.47, 8.54, 25.56], [7.68, 0.83, 26.07], [8.49, 6.24, 26.14], [6.82, 6.26, 26.12], [5.49, 3.41, 26.4], [5.47, 5.16, 26.54], [8.52, 2.36, 26.6], [6.83, 2.35, 26.57], [4.66, 0.8, 27.3], [6.35, 0.79, 27.27], [7.66, 7.22, 27.45], [7.68, 8.96, 27.6], [4.63, 6.16, 27.89], [6.3, 6.11, 27.82], [5.59, 2.32, 27.86], [7.49, 3.82, 28.2], [5.51, 8.33, 28.59], [7.63, 5.99, 28.82], [6.24, 3.09, 42.39], [5.36, 0.34, 42.55], [5.36, 0.33, 39.58], [6.24, 3.09, 39.55], [6.24, 3.09, 36.65], [5.36, 0.33, 36.65], [5.35, 0.31, 33.81], [6.27, 3.07, 33.72], [6.19, 2.96, 30.89], [5.3, 0.24, 30.96], [7.99, 8.61, 42.39], [7.11, 5.85, 42.55], [7.11, 5.85, 39.58], [7.99, 8.61, 39.55], [7.99, 8.61, 36.65], [7.11, 5.85, 36.65], [7.15, 5.84, 33.77], [7.98, 8.65, 33.79], [7.94, 8.66, 31.0], [7.17, 5.92, 30.87], [2.74, 1.25, 42.39], [1.86, 7.69, 42.55], [1.86, 7.69, 39.58], [2.74, 1.25, 39.55], [2.74, 1.25, 36.65], [1.86, 7.69, 36.65], [1.85, 7.68, 33.81], [2.71, 1.25, 33.75], [2.72, 1.29, 30.89], [1.8, 7.88, 31.04], [4.49, 6.77, 42.39], [3.61, 4.01, 42.55], [3.61, 4.01, 39.58], [4.49, 6.77, 39.55], [4.49, 6.77, 36.65], [3.61, 4.01, 36.65], [3.59, 4.0, 33.82], [4.48, 6.73, 33.82], [4.4, 6.66, 31.03], [3.62, 3.91, 31.05], [0.98, 4.93, 42.39], [8.86, 2.17, 42.55], [8.86, 2.17, 39.58], [0.98, 4.93, 39.55], [0.99, 4.93, 36.65], [8.86, 2.17, 36.65], [8.88, 2.22, 33.89], [0.99, 4.92, 33.7], [1.17, 5.2, 30.35], [8.97, 2.4, 30.04]], "largest_force_eV_per_A": 0.035}, "notes_on_the_results": {"warnings": ["Alone, the slab of MgB₄ has states deep in its gap, as a face that isn't fully reconstructed does. Its bare levels, the dipole and the work may therefore be far from a real surface's, and so may the line-up where the crystals hardly bond.", "The Fermi level has reached r²SCAN's own valence band, whose carriers hold it back, so the barriers are less sure. The edges are read just behind the relaxed atoms.", "A negative barrier's size isn't reliable, since the edges were corrected after the charge had settled, and the k-mesh misses the band's extremum. It means that there is little or no barrier, and that the other is about the gap.", "ErAs has few states at its Fermi level, which its faces, strain or doping can therefore move, and it's calculated without spin–orbit coupling."]}, "run_times": ["structure search with the learned potential PET-MAD and D3 (250 atoms): 601 s on 16 vCPUs (AMD EPYC).", "r²SCAN+rVV10 potentials and edges of a bulk crystal in our DFT code (20 atoms): 4 s on 16 vCPUs (AMD EPYC).", "HSE06 band edges of a bulk crystal in our DFT code (20 atoms): 6 s on 16 vCPUs (AMD EPYC).", "r²SCAN+rVV10 relaxation of a slab in our DFT code, 3 runs (50 to 250 atoms): 50 to 427 s each on 16 vCPUs (AMD EPYC, Intel Xeon).", "r²SCAN+rVV10 single point of a slab in our DFT code (250 atoms): 954 s on 60 vCPUs (Intel Xeon).", "r²SCAN+rVV10 single point of a slab in our DFT code, 2 runs (50 to 200 atoms): 89 to 402 s each on 16 vCPUs (AMD EPYC)."]}